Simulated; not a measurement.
{"formula": "Mg6PdO8", "space_group": "Fm-3m", "property": "infrared spectrum", "method": {"name": "r²SCAN, from the harmonic vibrations at Γ and the Born charges", "program": "dft", "known_error": "In our tests of r²SCAN on 200 measured infrared and Raman lines of 41 crystals, half of the frequencies were within 1.6% and nine in ten within 7%, soft ones worst, but no intensity was compared with a measurement."}, "notes": ["By symmetry, the optical modes are A1g + Eg + 2T2g, seen in Raman spectra alone; 6T1u, seen in infrared spectra alone; and A2u + Eu + T1g + 3T2u, seen in neither.", "Only a few kinds of bond are examined in naming a mode's motion, so it may also stretch others.", "The lines are at their harmonic, transverse frequencies. Stability away from Γ wasn't calculated. Intensities are areas, averaged over directions and for a mole of the formula as it's written. A relative one has the largest as 100, and is null where symmetry forbids the line. Only the main shares of the kinetic energy are given.", "The remaining notes are on the crystal's structure and ground state.", "In our tests on compounds of Rh, Ir, Pd, Pt or Au with oxygen or a halogen, the gap in r²SCAN was typically 30 to 50% narrower than HSE06's, which may itself be too wide."], "values": {"infrared_active_lines": 6, "strongest_line_cm-1": 426, "its_intensity_km_per_mol": 5023, "total_intensity_km_per_mol": 7817, "highest_polar_longitudinal_frequency_cm-1": 690, "lines": [{"frequency_cm-1": 217, "symmetry": "T2u", "relative_intensity": null, "raman_active": false, "kinetic_energy": "Mg 96%"}, {"frequency_cm-1": 230, "symmetry": "T1u", "relative_intensity": 8, "raman_active": false, "kinetic_energy": "Pd 45%, Mg 38%, O 17%"}, {"frequency_cm-1": 277, "symmetry": "Eu", "relative_intensity": null, "raman_active": false, "kinetic_energy": "Mg 100%"}, {"frequency_cm-1": 294, "symmetry": "T2u", "relative_intensity": null, "raman_active": false, "kinetic_energy": "Mg 90%"}, {"frequency_cm-1": 347, "symmetry": "T2g", "relative_intensity": null, "raman_active": true, "kinetic_energy": "O 100%", "motion": "stretches Mg–O"}, {"frequency_cm-1": 358, "symmetry": "T1g", "relative_intensity": null, "raman_active": false, "kinetic_energy": "O 100%", "motion": "stretches Mg–O"}, {"frequency_cm-1": 376, "symmetry": "T1u", "relative_intensity": 5, "raman_active": false, "kinetic_energy": "Mg 91%"}, {"frequency_cm-1": 408, "symmetry": "T1u", "relative_intensity": 17, "raman_active": false, "kinetic_energy": "Mg 55%, O 44%", "motion": "stretches Mg–O"}, {"frequency_cm-1": 426, "symmetry": "T1u", "relative_intensity": 100, "raman_active": false, "kinetic_energy": "Mg 67%, O 33%", "motion": "stretches Mg–O"}, {"frequency_cm-1": 469, "symmetry": "T2u", "relative_intensity": null, "raman_active": false, "kinetic_energy": "O 86%", "motion": "stretches Mg–O"}, {"frequency_cm-1": 529, "symmetry": "T1u", "relative_intensity": 0, "raman_active": false, "kinetic_energy": "O 98%", "motion": "stretches Mg–O"}, {"frequency_cm-1": 543, "symmetry": "Eg", "relative_intensity": null, "raman_active": true, "kinetic_energy": "O 100%", "motion": "stretches Pd–O"}, {"frequency_cm-1": 551, "symmetry": "A2u", "relative_intensity": null, "raman_active": false, "kinetic_energy": "Mg 100%"}, {"frequency_cm-1": 555, "symmetry": "T2g", "relative_intensity": null, "raman_active": true, "kinetic_energy": "O 100%", "motion": "stretches Mg–O"}, {"frequency_cm-1": 594, "symmetry": "A1g", "relative_intensity": null, "raman_active": true, "kinetic_energy": "O 100%", "motion": "stretches Pd–O"}, {"frequency_cm-1": 598, "symmetry": "T1u", "relative_intensity": 25, "raman_active": false, "kinetic_energy": "O 66%, Pd 23%", "motion": "stretches Pd–O"}]}, "structure": {"cell": {"a": 8.429}, "sites": [["Mg", "24d", 0, 0.25, 0.25], ["Pd", "4a", 0, 0, 0], ["O", "8c", 0.25, 0.25, 0.25], ["O", "24e", 0.2377, 0, 0]], "relaxed_in": "r²SCAN", "starting_structure": "a guess, made by putting other elements into another crystal's structure, and relaxing or resizing it with learned potentials"}, "ground_state": {"method": "r²SCAN", "program": "dft", "energy_above_hull_meV_per_atom": 0, "magnetic_order": "none"}, "notes_on_the_results": {"notes": ["The Born charges, as means over directions and each element's atoms, are 1.98 for Mg, 1.90 for Pd and −1.72 for O. A line's dipole needn't follow from the mean Born charges, since their principal values run from 1.03 to 2.87 for Mg and from −2.13 to −1.42 for O. A flat surface's strongest phonon polariton, at which the permittivity is −1, lies at 660 cm⁻¹, and most of its motion is that of lines of higher frequency than the one at 426 cm⁻¹."]}, "run_times": {"this_property": ["r²SCAN DFPT Γ-point phonons, permittivity and Born charges with their ground state (15 atoms, 5×5×5 k-mesh, further k-points of its own for the field's response): 20 s on 16 vCPUs (AMD EPYC)."]}}